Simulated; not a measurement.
{"property": "local vibrational modes of a defect", "host": "orthorhombic Si₂N₂O", "formula": "Si2N2O", "defect": "C on a site of N paired with P on a site of Si", "symbol": "C_N–P_Si", "charge": "+1", "space_group_of_the_host": "Cmc2_1", "series": ["Local modes of C on a site of N paired with another defect, in orthorhombic Si₂N₂O", "Local modes of C_N–P_Si in orthorhombic Si₂N₂O, by charge", "Local modes of C_N–P_Si(+1) across hosts"], "method": "Every value is calculated by DFT, and not measured, in the plane-wave PAW program VASP 6.6.1, and is in the meta-GGA r²SCAN unless it's under another method's name. The cell has 80 sites, on the lattice of r²SCAN in our DFT code, with one mean-value k-point, a cutoff of 500 eV and the PAW files C_GW_new, N_GW_new, O_GW_new, P_GW and Si. Its charge has a uniform background, and its forces no correction for that. Each run began with a rough one in PBEsol, from neutral atoms, whose mismatch in charge can set off a BRMIX warning there. The form and spin that it starts from were the lowest at this charge in HSE06, in a search of many sites, shapes and spins in our DFT code, on an earlier build, in which this charge is stable for some Fermi levels. That leaves out states whose carrier spreads into the host's bands. Such a search misses a lower form in about 4% of cases. r²SCAN relaxed that start, and moved each light atom (P#2 and C#1) by ±0.02 Å along three axes. The other force constants began as the perfect supercell's in r²SCAN, with guessed springs for new bonds. Those that a local mode needs were then calculated, by further moves along it, until at least 95% of it lay along calculated moves. That analysis is by our own code. To compare methods, the screened hybrid HSE06 and the GGAs PBEsol and RPBE were each set to relax the defect in that cell, and to move one light atom there along its stiffest axis. All keep that one lattice. Each method's own would change its values. There is no dispersion term, spin–orbit coupling, temperature or zero-point expansion of the lattice.", "lab_check": "For modes of heavier atoms, r²SCAN passed a check against 45 measured lines in semiconductors, with none in an oxide. It found no mode for one. Its harmonic values of the rest were 2.0% off on average and 9% at worst, and its changes between defects in one host were 8% off, with the right sign in 269 of the 270 that were over 3%. HSE06 was about 2% off, and PBEsol and RPBE 3 to 4% too low. Over both H and heavier atoms, 45 isotope shifts were 4.6% off. Most of the measured lines were read in abstracts, reviews and tables, and no mode in a gap of the host's bands was among them.", "known_error": "In 95 defects in oxides, nitrides and other crystals with wide gaps, a cell of about twice this size changed local modes by 0.5% on average and 2.6% at most, but for one that relaxed otherwise. A 2×2×2 k-mesh changed those of about 120 defects by 0.2% on average and 3% at most. Harder PAW files at 950 eV changed 115 defects' modes by 0.5% on average and 7% at most. Moving every atom changed three defects' by at most 0.2%. A mode near a band's edge can count as local in one cell and not in another, and one can be missed if it's weakly localised, above all in a gap, or if it lies mostly on a displaced neighbour. Under 1,000 cm⁻¹ HSE06's values, which come from its forces, are now and then rough. ", "definitions": "A local mode here lies outside the perfect crystal's phonon bands (over 1% above their top, or in a gap and 2.5% clear of them), and has at least 30% of its kinetic energy on the light atoms and their neighbours. The defect's other atoms may have modes of their own, which are given apart, and only where they were calculated and lie over 2% above the bands. The point group is that of the atoms within about 3 Å of the defect, to 0.05 Å. Modes that it makes degenerate are given as one, at their mean, since the cell's shape and its k-points can split them, and can lower the point group too. Wavenumbers are harmonic unless they're called anharmonic, and are for each element's commonest isotope. Whether a mode shows in infrared absorption or Raman scattering isn't calculated. A light atom's force constants and own wavenumbers are with every other atom held, along its three principal axes, and aren't lines of a spectrum. Its quartiles are those of the wavenumbers among which its kinetic energy along that axis is shared once all atoms move. Inside the host's bands these are rough, since they rest mostly on the perfect crystal's force constants, and are no sharp lines. A small v is a vacancy.", "structure_in_r²SCAN": {"shape": "One C lies on a 3-fold site of N, with 1 P at 1.73 Å and 2 Si at 1.83 to 1.84 Å. One P lies on a 4-fold site of Si, with 1 O at 1.56 Å, 2 N at 1.64 to 1.65 Å and 1 C at 1.73 Å. Those two atoms are 1.73 Å apart.", "point_group": "C1", "atoms_Å": {"C#1": "0.000 0.000 0.000", "P#2": "0.898 -1.271 -0.756", "O#3": "2.402 -0.941 -0.502", "N#4": "0.537 -1.373 -2.350", "N#5": "0.542 -2.699 -0.008", "Si#6": "-0.402 -0.126 1.783", "Si#7": "-0.424 1.617 -0.774"}, "largest_force_left_eV/Å": 0.005}, "electrons_in_r²SCAN": {"net_spin_μB": 1, "moments_in_the_atoms'_spheres_μB": {"C#1": 0.44}, "least_gap_within_one_spin_at_the_k_point_eV": 1.69, "energies_of_other_net_spins_above_it_unrelaxed_eV": {"3 μB": 6.21}}, "top_of_the_host's_phonon_bands_in_r²SCAN": "1209 cm⁻¹, from the force constants of a perfect cell of 160 sites. Those lack the long-range field of the longest longitudinal optical waves, which may lie higher, or in a gap. Without that field a gap among the optical bands can also close, and a mode in it then isn't listed.", "local_modes": "In r²SCAN none was found about P#2 and C#1, whose motion is shared among the host's own modes, or only weakly localised.", "light_atoms_in_r²SCAN": [{"atom": "P#2", "neighbours_Å": {"O#3": 1.561, "N#4": 1.637, "N#5": 1.65, "C#1": 1.73}, "principal_axes": [{"axis": "-0.71 -0.10 -0.70", "force_constant_eV/Å²": 51.9, "own_wavenumber_cm⁻¹": 675, "quartiles_cm⁻¹": [320, 640, 750]}, {"axis": "-0.70 -0.03 0.72", "force_constant_eV/Å²": 46.5, "own_wavenumber_cm⁻¹": 639, "quartiles_cm⁻¹": [330, 550, 740]}, {"axis": "0.09 -1.00 0.05", "force_constant_eV/Å²": 45.3, "own_wavenumber_cm⁻¹": 630, "quartiles_cm⁻¹": [370, 520, 720]}]}, {"atom": "C#1", "neighbours_Å": {"P#2": 1.73, "Si#6": 1.832, "Si#7": 1.843}, "principal_axes": [{"axis": "-0.49 0.77 0.42", "force_constant_eV/Å²": 39.8, "own_wavenumber_cm⁻¹": 950, "quartiles_cm⁻¹": [960, 1020, 1030]}, {"axis": "0.03 0.49 -0.87", "force_constant_eV/Å²": 33.1, "own_wavenumber_cm⁻¹": 866, "quartiles_cm⁻¹": [900, 910, 940]}, {"axis": "0.87 0.41 0.26", "force_constant_eV/Å²": 8.77, "own_wavenumber_cm⁻¹": 446, "quartiles_cm⁻¹": [370, 460, 490]}]}], "own_wavenumber_of_C#1_along_its_stiffest_axis": {"by_method_cm⁻¹": {"r²SCAN": 950, "HSE06": 955, "PBEsol": 943, "RPBE": 931}, "methods'_range_as_%_of_their_mean": 2.6}, "bonds_by_method_Å": {"P#2–O#3": {"r²SCAN": 1.561, "HSE06": 1.557, "PBEsol": 1.569, "RPBE": 1.579}, "C#1–P#2": {"r²SCAN": 1.73, "HSE06": 1.733, "PBEsol": 1.726, "RPBE": 1.736}}, "host_crystal": {"primitive_cell_Å": ["0.0000 0.0000 4.8559", "4.4423 2.7505 0.0000", "-4.4423 2.7505 0.0000"], "supercell_matrices": {"80 sites": [[0, 2, 0], [1, -1, -2], [-2, 1, 0]]}}, "run_times": ["r²SCAN relaxation, force constants and local modes, in VASP, in the small cell (80 atoms): 1,785 s on 16 vCPUs (AMD EPYC).", "HSE06 relaxation and displacements, in VASP, in the small cell (80 atoms): 1,164 s on 32 vCPUs (Intel Xeon).", "PBEsol relaxation and displacements, in VASP, in the small cell (80 atoms): 408 s on 16 vCPUs (AMD EPYC).", "RPBE relaxation and displacements, in VASP, in the small cell (80 atoms): 396 s on 16 vCPUs (Intel Xeon).", "r²SCAN single point at another spin, in VASP, in the small cell (80 atoms): 146 s on 16 vCPUs (AMD EPYC)."]}